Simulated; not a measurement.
{"film": "amorphous InGaZnO₄ of low density (5.53 g/cm³)", "defect": "an oxygen vacancy", "series": "Oxygen vacancies in amorphous InGaZnO₄ of low density (5.53 g/cm³), from site to site", "method": "Plane-wave PAW DFT in our DFT code, at the one k-point (¼, ¼, ¼) and at the film's own fixed lattice. r²SCAN found the structures, with the middle of a smooth cutoff at 330 eV in the searches and then at 540 eV. HSE06, DD-PBE0 and HISS are single points at those structures, at 510 eV. DD-PBE0 has 1/ε∞ = 0.292 of exact exchange, by the film's calculated ε∞, and HISS is a double range-separated hybrid. An even number of electrons was relaxed without spin, and then tested for a lower magnetic state in r²SCAN, but in the hybrids only at saddles with a narrow gap. \"HSE06, relaxed\" is no single point, but has each structure converged again in HSE06. At each charge DFT relaxed starting structures about the site, and for a full shell that stayed there a learned potential proposed more. The lowest form at the site was taken, which needn't be the lowest in the cell. Where hops were searched, it then settled, step by step, into any lower minimum that it reaches with its electrons kept, either over less than 0.2 eV or, if that minimum is no hop away, by a way no higher than its lowest hop. Values are for the settled form unless they say otherwise. A vacancy lies at that O site of the perfect film which is left over when all O are matched to those by the least movement, so it can move while trapped electrons stay on some of the same metals. An ionised one often settles at another site, and its main level then includes that move. Annealing, which wasn't done, would let an ionised one find lower sites and the glass close up further about it, and so raise its levels. A hop moves an O or H by over 1.5 Å to another site, or changes what an H is bonded to. It keeps any trapped electrons at every minimum and saddle on its way, and in r²SCAN has a barrier back of at least 0.15 eV. Its barrier is r²SCAN's highest saddle over the start, with no zero-point energy or correction for images. Where it has several, those within 0.1 eV of that one were tested too, and some lower ones, as where its prefactor is large. Its rate adds the waiting time over any of them that lengthens the wait by a quarter or more in some method. An untested one may still be the slowest. A rate is along that one way, and counts no time in any minimum but the start. A hop's end may fall further. A single hop may be undone, so these aren't the activation energies of diffusion. Climbing-image nudged elastic bands (NEBs) ran towards the likeliest neighbouring minima. A saddle was sought at each hump, and any that converged was relaxed down both sides, until saddles, or NEBs with no hump, joined the two ends, or a few rounds had run. The lowest hops found are given, with each sort of end in turn. Rates are from harmonic transition-state theory with quantum modes and no thermal expansion, times Skodje and Truhlar's tunnelling factor for a parabolic barrier. A prefactor is one saddle's rate divided by exp(−barrier/kT), so it includes the zero-point energy, which the barrier leaves out. Every method's rate has r²SCAN's prefactor, in which any other mode within 15 cm⁻¹ of zero counts as 15. The modes are the whole cell's, at the lower cutoff. Structures and charges are r²SCAN's. In, Ga and Zn count as bonded to O within 2.65, 2.35 and 2.5 Å, and to H within 2.45, 2.2 and 2.25. A bond to O is broken or made if it passes that by 0.15 Å on both sides. Coordinates are in Å from the O, the vacant site, the H or the middle of two H.", "film's_making": "The film is modelled by 8 cubic, periodic and stoichiometric cells of 168 atoms, with no surface and no hydrogen of their own. A learned potential cooled each from a melt, at 10 K/ps from 1,900 to 700 K, in a swollen box that it then released, which left it less dense, with wider voids. r²SCAN relaxed the cells to zero pressure, though a cube keeps a shear stress of about 1 GPa, and aged them: it put a vacancy (neutral, and +2) or a proton at each O, or a hydride beside each metal atom, relaxed, undid that and relaxed again, and kept any form that was over 0.04 eV lower with no O–O or metal–metal bond. A wider search can still find lower ones. A sputtered or ALD film isn't made so, and its structure may differ.", "known_errors": "At 34 sites r²SCAN's search was repeated with twice the effort and another seed. Of their 50 lowest barriers, 37 stayed within 0.05 eV. The rest moved by a median of 24%, and three several-fold, mostly as the defect began in another form. At the full cutoff and with opposite finite differences, 12 hops' r²SCAN prefactors moved by 0.08 of a decade (root mean square; 20%), but the harmonic approximation itself wasn't tested. Converged again in cells eight times as large, in r²SCAN at the lower cutoff, 61 barriers moved by 0.10 eV (root mean square; 12% of their mean), and most where the defect rearranges the film widely. Nine more had saddles whose filled level lay over r²SCAN's conduction edge or within 0.3 eV of it, and at least four of those ionised. Even with their electrons kept at the defect, the nine fell by 25% on average (17% in HSE06 at those structures), and two by over 75%. At the same structures, 31 r²SCAN barriers differed in VASP by 0.05 eV (root mean square; 6%). Against the RPA at the same structures, 36 barriers of defects with H were on average 12% lower in r²SCAN, and 7 to 8% in HSE06 and DD-PBE0, while HISS's scattered by 12%. For 24 of bare vacancies, the root mean square difference was 5% in HSE06 and DD-PBE0, 10% in r²SCAN and 14% in HISS. ", "lab_check": "We found no measured barrier or rate that is known to be this defect's, so these values are unchecked. Models of films' anneals and transistors' drift that were built on like calculations have missed their tests against measurements.", "cell": {"atoms": "In24 Ga24 Zn24 O96", "side_Å": 13.27, "film's_density_g/cm³": 5.53}, "site": "cell 6, site 106 (In2Ga), an O that was chosen at random, apart from its cell's others", "charges": [{"charge": "+2", "start": {"vacant_O_site_in_the_perfect_film,_which_isn't_the_chosen_one": {"its_metals_(and_how_many_O_each_has)": "Ga at 1.87 Å (4 O), Zn at 1.89 Å (4 O), In at 2.18 Å (6 O), In at 2.50 Å (6 O)", "Bader_charge_e": -1.32, "electron's_potential_energy_over_the_mean_at_O_eV": -0.04}}, "search": "27 relaxations at neighbouring places, 67 NEBs and 79 saddles", "hops": [{"hop": "the vacancy moves", "saddles_on_the_way": 2, "at_the_highest": "a rearrangement on the way", "film's_change": {"furthest_move": "O by 1.62 Å", "move_over_0.5_Å": "5 O and 1 Zn", "bonds_broken": "2 In–O and 1 Zn–O", "bonds_made": "2 In–O and 1 Zn–O"}, "saddle": {"its_unstable_mode_moves_most": "O", "moving_O's_metals": "In at 2.04 Å (5 O), In at 2.11 Å (5 O)", "atoms_within_3.5_Å_of_the_moving_O_xyz": "O 0.00 0.00 0.00; In 1.64 1.00 -0.70; In -1.81 0.65 0.86; Zn -0.93 1.57 -1.93; In -0.03 -2.06 1.82; O -1.93 -1.26 1.76; O 2.31 1.46 1.27; O -0.83 1.83 2.29; O -1.73 2.46 -0.54; In 1.00 0.94 2.80; O 0.87 1.63 -2.58; O -0.12 -3.35 0.22", "imaginary_wavenumber_cm⁻¹": 118}, "end": {"metals_about_the_emptied_site": "In3Zn"}, "end_over_the_start_eV": {"r²SCAN": -0.36, "HSE06": -0.45, "DD-PBE0": -0.48, "HISS": -0.54, "HSE06, relaxed": -0.45}, "barrier_eV": {"r²SCAN": 0.29, "HSE06": 0.24, "DD-PBE0": 0.23, "HISS": 0.18, "HSE06, relaxed": 0.24}, "barrier's_range_across_methods": {"eV": 0.11, "percent_of_their_mean": 45}, "repeats": [{"method": "r²SCAN in VASP 6.6.1, with its usual PAW potentials (In_d, Ga_d, Zn, O and H), at 600 eV and at the same k-point and structures. Where a filled level lies within 0.5 eV of the conduction edge, the lower of a singlet and a triplet is taken. A charged cell's PBEsol start warns of BRMIX, as it begins from neutral atoms.", "barrier_eV": 0.33}], "zero-point_change_eV": 0.02, "other_saddles_that_slow_it": [{"over_r²SCAN's_highest_eV": {"r²SCAN": -0.12, "HSE06": -0.1, "DD-PBE0": -0.1, "HISS": -0.08}, "imaginary_wavenumber_cm⁻¹": 83, "zero-point_change_eV": 0.02, "prefactor_THz": {"100 °C": 0.45, "250 °C": 0.51, "400 °C": 0.53}}], "rates": {"100 °C": {"prefactor_THz": 2.0, "log10_of_the_rate_per_second": {"r²SCAN": 8.3, "HSE06": 9.0, "DD-PBE0": 9.2, "HISS": 9.7, "HSE06, relaxed": 8.9}, "range_in_decades": 1.3}, "250 °C": {"prefactor_THz": 2.2, "log10_of_the_rate_per_second": {"r²SCAN": 9.5, "HSE06": 9.9, "DD-PBE0": 10.0, "HISS": 10.3, "HSE06, relaxed": 9.8}, "range_in_decades": 0.9}, "400 °C": {"prefactor_THz": 2.4, "log10_of_the_rate_per_second": {"r²SCAN": 10.0, "HSE06": 10.3, "DD-PBE0": 10.4, "HISS": 10.7, "HSE06, relaxed": 10.3}, "range_in_decades": 0.7}}, "notes": ["Its rates count the other saddle given too, while the barrier and the prefactor beside them are those of r²SCAN's highest alone. A height over it is from single points at both saddles, as the search left them, with spin tested only at a narrow gap. Relaxed HSE06 takes HSE06's."]}, {"hop": "the vacancy moves", "saddles_on_the_way": 3, "at_the_highest": "a rearrangement on the way", "film's_change": {"furthest_move": "O by 2.89 Å", "move_over_0.5_Å": "8 O and 2 Zn", "bonds_broken": "1 In–O, 2 Ga–O and 3 Zn–O", "bonds_made": "3 In–O, 1 Ga–O and 2 Zn–O"}, "saddle": {"its_unstable_mode_moves_most": "O", "moving_O's_metals": "Zn at 1.95 Å (4 O), In at 2.09 Å (5 O), In at 2.20 Å (6 O), Ga at 2.32 Å (5 O)", "atoms_within_3.5_Å_of_the_moving_O_xyz": "O 0.00 0.00 0.00; Zn -0.06 -1.92 0.34; In -1.46 1.00 -1.11; In 2.17 0.34 -0.14; Ga -1.34 0.28 1.87; O -1.54 1.93 0.81; O -0.49 -1.46 2.13; O -0.98 -0.60 -2.58; O 1.70 2.11 0.83; O 1.82 -2.21 -0.10; O 2.21 0.02 -2.23; Ga 0.79 -0.66 -3.18; O -0.88 -3.12 -0.89", "imaginary_wavenumber_cm⁻¹": 72}, "end": {"metals_about_the_emptied_site": "InGa2Zn"}, "end_over_the_start_eV": {"r²SCAN": 0.09, "HSE06": 0.09, "DD-PBE0": 0.12, "HISS": 0.22, "HSE06, relaxed": 0.09}, "barrier_eV": {"r²SCAN": 0.97, "HSE06": 1.01, "DD-PBE0": 1.06, "HISS": 1.19, "HSE06, relaxed": 1.0}, "barrier's_range_across_methods": {"eV": 0.22, "percent_of_their_mean": 21}, "zero-point_change_eV": -0.04, "rates": {"100 °C": {"prefactor_THz": 25.0, "log10_of_the_rate_per_second": {"r²SCAN": 0.2, "HSE06": -0.2, "DD-PBE0": -0.9, "HISS": -2.7, "HSE06, relaxed": -0.1}, "range_in_decades": 2.9}, "250 °C": {"prefactor_THz": 22.0, "log10_of_the_rate_per_second": {"r²SCAN": 4.0, "HSE06": 3.6, "DD-PBE0": 3.1, "HISS": 1.9, "HSE06, relaxed": 3.7}, "range_in_decades": 2.1}, "400 °C": {"prefactor_THz": 21.0, "log10_of_the_rate_per_second": {"r²SCAN": 6.0, "HSE06": 5.8, "DD-PBE0": 5.4, "HISS": 4.4, "HSE06, relaxed": 5.8}, "range_in_decades": 1.6}}}, {"hop": "the vacancy moves", "saddles_on_the_way": 3, "film's_change": {"furthest_move": "O by 2.73 Å", "move_over_0.5_Å": "4 O and 1 Zn", "bonds_broken": "1 In–O, 1 Ga–O and 4 Zn–O", "bonds_made": "1 In–O, 1 Ga–O and 3 Zn–O"}, "saddle": {"its_unstable_mode_moves_most": "O", "moving_O's_metals": "Zn at 1.89 Å (4 O), In at 1.97 Å (4 O), In at 2.01 Å (5 O)", "atoms_within_3.5_Å_of_the_moving_O_xyz": "O 0.00 0.00 0.00; Zn 0.99 -1.12 1.16; In 0.10 1.95 -0.33; In -1.41 -1.31 -0.59; O 0.14 -2.54 0.14; O -2.61 0.55 -0.39; O 2.15 1.50 -0.77; O -0.12 2.45 1.68; O 0.60 -0.57 2.94; Ga -0.42 1.02 2.91; O 2.90 -1.16 0.75; Ga 2.29 0.40 -2.25; O -1.07 2.45 -1.91; O 2.03 -1.45 -2.23", "imaginary_wavenumber_cm⁻¹": 120}, "end": {"metals_about_the_emptied_site": "In2GaZn"}, "end_over_the_start_eV": {"r²SCAN": 0.69, "HSE06": 0.71, "DD-PBE0": 0.74, "HISS": 0.82, "HSE06, relaxed": 0.7}, "barrier_eV": {"r²SCAN": 1.06, "HSE06": 1.0, "DD-PBE0": 1.01, "HISS": 0.99, "HSE06, relaxed": 1.0}, "barrier's_range_across_methods": {"eV": 0.07, "percent_of_their_mean": 7}, "zero-point_change_eV": 0.01, "rates": {"100 °C": {"prefactor_THz": 6.4, "log10_of_the_rate_per_second": {"r²SCAN": -1.6, "HSE06": -0.7, "DD-PBE0": -0.8, "HISS": -0.6, "HSE06, relaxed": -0.7}, "range_in_decades": 1.0}, "250 °C": {"prefactor_THz": 7.0, "log10_of_the_rate_per_second": {"r²SCAN": 2.6, "HSE06": 3.2, "DD-PBE0": 3.1, "HISS": 3.3, "HSE06, relaxed": 3.2}, "range_in_decades": 0.7}, "400 °C": {"prefactor_THz": 7.3, "log10_of_the_rate_per_second": {"r²SCAN": 4.9, "HSE06": 5.4, "DD-PBE0": 5.3, "HISS": 5.4, "HSE06, relaxed": 5.4}, "range_in_decades": 0.5}}}]}, {"charge": "0", "start": {"vacant_O_site_in_the_perfect_film": {"its_metals_(and_how_many_O_each_has)": "Ga at 1.89 Å (4 O), In at 2.06 Å (5 O), In at 2.16 Å (6 O)", "Bader_charge_e": -1.27, "electron's_potential_energy_over_the_mean_at_O_eV": -0.28}, "trapped_electrons": {"of_the_highest_filled_level": "In with 4 O has 23% (and gains 0.68 e), In with 4 O has 15% (and gains 0.46 e)", "closest_of_those_metals": "In–In at 2.89 Å, against 3.60 in the perfect film"}}, "search": "11 relaxations at neighbouring places, 19 NEBs and 19 saddles", "ionising": "It can give electrons to the conduction band. In r²SCAN the lowest such way found has its top 0.86 eV over the start. That is only an upper bound, and has no rate, since the band lies well over its true edge at this k-point. That way is lower than any hop that was found at this charge, so in r²SCAN it would probably ionise first.", "hops": [{"hop": "the vacancy moves", "saddles_on_the_way": 1, "film's_change": {"furthest_move": "O by 3.45 Å", "move_over_0.5_Å": "2 O, 1 Ga and 1 Zn", "bonds_broken": "2 In–O, 1 Ga–O and 1 Zn–O", "bonds_made": "3 In–O and 1 Ga–O"}, "saddle": {"its_unstable_mode_moves_most": "O", "moving_O's_metals": "Ga at 1.79 Å (4 O), In at 2.04 Å (5 O)", "atoms_within_3.5_Å_of_the_moving_O_xyz": "O 0.00 0.00 0.00; Ga -0.31 -1.73 0.31; In 1.56 1.28 -0.34; O 0.17 -2.46 -1.35; In 0.85 -0.85 -2.62; O 0.19 2.78 0.94; O -2.07 -2.22 0.56; O 0.91 -2.86 1.27; O 3.23 -0.16 -0.39; O 2.55 1.39 1.66", "imaginary_wavenumber_cm⁻¹": 156}, "end": {"trapped_electrons": {"of_the_highest_filled_level": "Zn with 3 O has 21% (and gains 0.49 e), In with 4 O has 18% (and gains 0.55 e)", "closest_of_those_metals": "Zn–In at 2.57 Å, against 3.34 in the perfect film"}, "metals_about_the_emptied_site": "In2Zn"}, "end_over_the_start_eV": {"r²SCAN": -0.22, "HSE06": -0.18, "DD-PBE0": -0.15, "HISS": -0.1, "HSE06, relaxed": -0.18}, "barrier_eV": {"r²SCAN": 1.93, "HSE06": 2.26, "HSE06, relaxed": 2.26}, "barrier's_range_across_methods": {"eV": 0.33, "percent_of_their_mean": 15}, "repeats": [{"method": "r²SCAN in VASP 6.6.1, with its usual PAW potentials (In_d, Ga_d, Zn, O and H), at 600 eV and at the same k-point and structures. Where a filled level lies within 0.5 eV of the conduction edge, the lower of a singlet and a triplet is taken. A charged cell's PBEsol start warns of BRMIX, as it begins from neutral atoms.", "barrier_eV": 1.88}], "zero-point_change_eV": -0.11, "notes": ["At the saddle, in DD-PBE0 and HISS, the electrons lie in the conduction band, so there is no value.", "At the saddle, in r²SCAN, HSE06 and relaxed HSE06, the highest filled level lies over the conduction edge or within 0.3 eV of it, so in a larger cell the band may take its electrons.", "At the saddle, in DD-PBE0 and HISS, two electrons are unpaired, though the structure was found without spin.", "At the saddle, the program warns of gap_may_close in DD-PBE0 and HISS."]}]}], "note_on_the_runs": "A run of rough relaxations has up to four, with the time of all and the steps of the longest.", "run_times": ["rough r²SCAN relaxations of a search, in our DFT code, 12 runs (167 atoms): 202 to 709 s each on 8 vCPUs (AMD EPYC).", "rough r²SCAN bands, with their saddles and descents, in our DFT code, 86 runs (167 atoms): 136 to 2,063 s each on 8 vCPUs (AMD EPYC, Intel Xeon).", "r²SCAN saddle search and single point, in our DFT code, 5 runs (167 atoms): 268 to 723 s each on 8 vCPUs (AMD EPYC).", "single points in HSE06, DD-PBE0, HISS, with the search for lower states, in our DFT code (167 atoms): 48 s on one H100.", "HSE06 saddle search and single point, in our DFT code, 4 runs (167 atoms): 28 to 40 s each on one H200.", "r²SCAN relaxation and single point, in our DFT code, 4 runs (167 atoms): 251 to 351 s each on 8 vCPUs (AMD EPYC).", "single points in HSE06, DD-PBE0, HISS, with the search for lower states, in our DFT code, 7 runs (167 atoms): 39 to 232 s each on one H200.", "HSE06 relaxation and single point, in our DFT code, 4 runs (167 atoms): 21 to 29 s each on one H200.", "the whole cell's rough r²SCAN force constants, by finite differences, in our DFT code, 6 runs (167 atoms): 162 to 214 s each on one H200.", "the whole cell's rough r²SCAN force constants, by finite differences, in our DFT code (167 atoms): 177 s on one H100.", "single points in r²SCAN, HSE06, DD-PBE0, HISS, with the search for lower states, in our DFT code, 2 runs (167 atoms): 41 to 52 s each on one H100."]}